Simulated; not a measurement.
{"subject": "Diffusion of P in place of Si, with one Si vacancy, along the (103)[010] symmetric tilt boundary of MoSi2 (C11b)", "series": ["Vacancies, alone or with a guest, diffusing along the (103)[010] symmetric tilt boundary of MoSi2 (C11b), in which the moving element changes", "Diffusion of P in place of Si, with one Si vacancy, along grain boundaries of MoSi2 (C11b), in which the boundary changes"], "method": "Plane-wave PAW r²SCAN, at a cutoff of 450 eV, with no spin–orbit coupling, zero-point energy, tunnelling or entropy. The periodic cell has 180 sites and one defect, 10.1 Å from its images. Its size is fixed, as are the atoms at its second boundary, 12.1 Å away. The perfect crystal's cell has 81 sites, and meshes that are about as dense. The perfect crystal's lowest form was also relaxed in r²SCAN in a cell of 432 sites. That changes its lowest energy by -0.36 eV in r²SCAN, -0.28 eV in PBEsol and -0.29 eV in RPBE, and the segregation energies count from there. The perfect crystal's barriers are still the smaller cell's. A learned potential proposed the defect's forms and the hops between them, some of several atoms at once, within about 4.5 Å of the boundary. An optimiser of ours then relaxed on r²SCAN's forces the forms that might be lowest, and the forms and saddles of the lowest routes, aiming at 0.03 eV/Å, on 4 k-points and with a Gaussian smearing of 0.25 eV. Those runs had no spin. It passed by those of the host's hops that the potential, corrected by the case's DFT results, put about 0.3 eV or more under their route's top. Hops in which atoms pass from site to site in a ring round the cell, or that take an antisite about half its width from the rest of the defect, were left out. Each relaxed hop was traced from end to end, in steps that move no atom by more than about 1 Å, so a short one may have no points but its ends and its top. No frequencies were calculated. Each energy is a single point on 24 k-points, with a search for lower electronic states, extrapolated from a smearing of 0.15 eV. There the program solves a few k-points and interpolates to the rest, and the search's trials take a coarser mesh. The other methods are such single points on r²SCAN's deciding structures, on 24 k-points, scaled to their own volume of MoSi2: PBEsol (300 eV, lengths × 0.9978) and RPBE (300 eV, lengths × 1.0101). Lengths, charges and moments are r²SCAN's. A route is a chain of hops that carries P on without end, at least partly along the named direction, and its migration barrier is its highest point over that defect's lowest form. A guest and its vacancy or extra atom travel together, within about half the cell's width, so routes on which they part are left out. Of the host's atoms only Si was sent from site to site, so forms and routes with antisites weren't sought, though any that turned up count. They could raise or lower the barrier. Each migration barrier counts from the lowest state in its own cell, so where the boundary binds the mover it can have a higher one than the crystal and still carry more.", "known_errors": "In random cases without a gap, a second search, twice as hard and on another potential, changed the easiest direction's value by 0.03 eV on average (2% of the mean value), and by over 0.1 eV in 4 of 32, and the other direction's by 0.02 eV on average (1% of the mean value), and by over 0.1 eV in 3 of 32. In tests, mostly of metals' grain boundaries, a new search in a cell of about twice the area changed the easiest direction's value by 0.15 eV on average (8% of the mean value), and by over 0.1 eV in 7 of 12, and the other direction's by 0.13 eV on average (6% of the mean value), and by over 0.1 eV in 3 of 11. One ordered boundary or interface at 0 K isn't a real one, which is more disordered and has many routes. In MoSi2 and WSi2 a defect's energy can converge slowly with the cell's size. So a weak binding's sign may differ at a lower coverage. ", "lab_check": "Too few measurements could be compared to pass or fail our migration barriers in conducting compounds. The mean error of r²SCAN was 1.56 eV for 3 loosely measured activation energies of guests in films of TiN (205% of their size, with all of ours too high). Such measurements disagree widely, and a film may have open gaps between its grains.", "clean_boundary": {"method": "r²SCAN", "crystal": "C11b", "disorientation_deg": 78.4, "energy_J_m2": 0.788, "excess_volume_A": -0.0, "work_of_separation_J_m2": 4.03, "roomiest_hole_radius_A": 1.75, "roomiest_hole_radius_in_the_bulk_A": 1.73, "repeat_in_coincidence_cells": 1, "found_by": "A search of 3,470 trials on interatomic potentials, ranked by the learned PET-MAD, varied the grains' slide, the boundary's number of atoms and its repeat, at the crystal's composition. r²SCAN relaxed the lowest candidates, and this is the lowest of those that ended soundly, or the simplest that ties with it."}, "in_the_perfect_crystal": [{"defect": "P in place of Si, with one Si vacancy", "searched": {"PET-MAD": {"starts": 42, "forms": 12, "paths": 32}, "r²SCAN": {"forms": 6, "paths": 5}}, "forms": [{"form": "A", "P": {"neighbours_A": {"Mo": [2.52, 2.52, 2.52, 2.52, 2.79], "Si": [2.74, 2.74, 2.74, 2.74, 3.22, 3.22, 3.22, 3.22]}, "next_atom_beyond_those_A": 3.94, "Voronoi_volume_A3": 15.0, "from_the_nearest_Si_site_A": 0.2, "Bader_charge_e": -0.76}, "emptiest_Si_site_before_it_was_emptied": {"neighbours_A": {"Si": [2.58, 2.63, 2.63, 2.63, 2.63, 3.2, 3.2, 3.2, 3.2], "Mo": [2.6, 2.6, 2.6, 2.6, 2.62]}, "next_atom_beyond_those_A": 4.11, "Voronoi_volume_A3": 13.4}, "nearest_atom_to_that_site_now_A": 2.37, "P_to_that_A": 2.37, "over_the_lowest_form_eV": {"r²SCAN": 0.0}}, {"form": "B", "P": {"neighbours_A": {"Mo": [2.5, 2.59, 2.59, 2.62, 2.68], "Si": [2.62, 2.62, 2.62, 2.75, 3.06, 3.06, 3.3, 3.3]}, "next_atom_beyond_those_A": 4.05, "Voronoi_volume_A3": 14.7, "from_the_nearest_Si_site_A": 0.12, "Bader_charge_e": -0.73}, "emptiest_Si_site_before_it_was_emptied": {"neighbours_A": {"Si": [2.58, 2.63, 2.63, 2.63, 2.63, 3.2, 3.2, 3.2, 3.2], "Mo": [2.6, 2.6, 2.6, 2.6, 2.62]}, "next_atom_beyond_those_A": 4.11, "Voronoi_volume_A3": 13.4}, "nearest_atom_to_that_site_now_A": 2.45, "P_to_that_A": 2.52, "over_the_lowest_form_eV": {"r²SCAN": 0.2}}, {"form": "C", "P": {"neighbours_A": {"Mo": [2.52, 2.56, 2.56, 2.56, 2.62], "Si": [2.59, 2.67, 2.67, 2.67, 2.78, 3.22, 3.22, 3.23, 3.23]}, "next_atom_beyond_those_A": 4.09, "Voronoi_volume_A3": 13.5, "from_the_nearest_Si_site_A": 0.02, "Bader_charge_e": -0.75}, "emptiest_Si_site_before_it_was_emptied": {"neighbours_A": {"Si": [2.58, 2.63, 2.63, 2.63, 2.63, 3.2, 3.2, 3.2, 3.2], "Mo": [2.6, 2.6, 2.6, 2.6, 2.62]}, "next_atom_beyond_those_A": 4.11, "Voronoi_volume_A3": 13.4}, "nearest_atom_to_that_site_now_A": 2.44, "P_to_that_A": 4.53, "over_the_lowest_form_eV": {"r²SCAN": 0.26}}, {"form": "D", "P": {"neighbours_A": {"Mo": [2.55, 2.55, 2.57, 2.57, 2.62], "Si": [2.59, 2.67, 2.67, 2.7, 2.7]}, "next_atom_beyond_those_A": 3.19, "Voronoi_volume_A3": 13.5, "from_the_nearest_Si_site_A": 0.03, "Bader_charge_e": -0.76}, "emptiest_Si_site_before_it_was_emptied": {"neighbours_A": {"Si": [2.58, 2.63, 2.63, 2.63, 2.63, 3.2, 3.2, 3.2, 3.2], "Mo": [2.6, 2.6, 2.6, 2.6, 2.62]}, "next_atom_beyond_those_A": 4.11, "Voronoi_volume_A3": 13.4}, "nearest_atom_to_that_site_now_A": 2.46, "P_to_that_A": 5.24, "over_the_lowest_form_eV": {"r²SCAN": 0.28}}, {"form": "E", "P": {"neighbours_A": {"Si": [2.33, 2.33], "Mo": [2.37, 2.37]}, "next_atom_beyond_those_A": 2.8, "Voronoi_volume_A3": 16.2, "from_the_nearest_Si_site_A": 1.42, "Bader_charge_e": -0.96}, "emptiest_Si_site_before_it_was_emptied": {"neighbours_A": {"Si": [2.58, 2.63, 2.63, 2.63, 2.63, 3.2, 3.2, 3.2, 3.2], "Mo": [2.6, 2.6, 2.6, 2.6, 2.62]}, "next_atom_beyond_those_A": 4.11, "Voronoi_volume_A3": 13.4}, "nearest_atom_to_that_site_now_A": 1.43, "P_to_that_A": 1.43, "over_the_lowest_form_eV": {"r²SCAN": 0.72}}], "main_hops": [{"hop": 1, "between_forms": ["B", "E"], "atoms_that_move_A": [["P", 1.32]], "P_at_the_top": {"neighbours_A": {"Mo": [2.33, 2.38, 2.66], "Si": [2.36, 2.48, 2.86]}, "next_atom_beyond_those_A": 2.99, "Voronoi_volume_A3": 16.2, "Bader_charge_e": -0.74}, "top_over_its_two_ends_eV": {"r²SCAN": [0.56, 0.04]}, "top_over_the_lowest_form_eV": {"r²SCAN": 0.76}}, {"hop": 2, "between_forms": ["B", "C"], "atoms_that_move_A": [["Si", 2.29]], "Si_at_the_top": {"neighbours_A": {"Mo": [2.36, 2.36], "Si": [2.55, 2.56, 2.65, 2.65]}, "next_atom_beyond_those_A": 3.15, "Voronoi_volume_A3": 16.5, "Bader_charge_e": 0.09}, "top_over_its_two_ends_eV": {"r²SCAN": [0.57, 0.5]}, "top_over_the_lowest_form_eV": {"r²SCAN": 0.76}}, {"hop": 3, "between_forms": ["D", "one that isn't listed"], "atoms_that_move_A": [["Si", 2.33]], "Si_at_the_top": {"neighbours_A": {"Mo": [2.36, 2.36], "Si": [2.55, 2.55, 2.63, 2.65]}, "next_atom_beyond_those_A": 3.15, "Voronoi_volume_A3": 16.4, "Bader_charge_e": 0.09}, "top_over_the_lowest_form_eV": {"r²SCAN": 0.82}}, {"hop": 4, "between_forms": ["D", "C"], "atoms_that_move_A": [["Si", 2.34]], "Si_at_the_top": {"neighbours_A": {"Mo": [2.36, 2.37], "Si": [2.48, 2.48, 2.7, 2.72]}, "next_atom_beyond_those_A": 3.06, "Voronoi_volume_A3": 16.4, "Bader_charge_e": 0.07}, "top_over_its_two_ends_eV": {"r²SCAN": [0.57, 0.59]}, "top_over_the_lowest_form_eV": {"r²SCAN": 0.86}}], "lowest_route_in_any_direction": {"hops_in_a_repeat": 16, "repeat_A": 3.2, "highest_hop": 4, "migration_barrier_eV": {"r²SCAN": 0.86, "PBEsol": 0.82, "RPBE": 0.77}}}], "at_the_boundary": [{"defect": "P in place of Si, with one Si vacancy", "searched": {"PET-MAD": {"starts": 174, "forms": 160, "paths": 479}, "r²SCAN": {"forms": 32, "paths": 28, "further_tops_looked_at": 28}}, "forms": [{"form": "A", "P": {"height_A": 1.87, "neighbours_A": {"Mo": [2.51, 2.51, 2.52, 2.52, 2.77], "Si": [2.72, 2.72, 2.73, 2.73, 3.18, 3.19, 3.21, 3.21]}, "next_atom_beyond_those_A": 3.8, "Voronoi_volume_A3": 14.8, "from_the_nearest_Si_site_A": 0.2, "Bader_charge_e": -0.77}, "emptiest_Si_site_before_it_was_emptied": {"height_A": 0.0, "neighbours_A": {"Si": [2.57, 2.57, 2.69, 2.69, 3.2, 3.2, 3.24, 3.24], "Mo": [2.57, 2.57, 2.58, 2.58, 2.66, 2.66]}, "next_atom_beyond_those_A": 4.03, "Voronoi_volume_A3": 13.4}, "nearest_atom_to_that_site_now_A": 2.37, "P_to_that_A": 2.37, "over_the_lowest_form_eV": {"r²SCAN": 0.0}}, {"form": "B", "P": {"height_A": 0.1, "neighbours_A": {"Mo": [2.5, 2.57, 2.6, 2.71], "Si": [2.58, 2.65, 2.67, 2.71, 2.81, 3.02, 3.03, 3.22, 3.29]}, "next_atom_beyond_those_A": 3.98, "Voronoi_volume_A3": 15.0, "from_the_nearest_Si_site_A": 0.15, "Bader_charge_e": -0.75}, "emptiest_Si_site_before_it_was_emptied": {"height_A": 2.02, "neighbours_A": {"Si": [2.58, 2.59, 2.62, 2.63, 2.63, 3.2, 3.2, 3.2, 3.24], "Mo": [2.59, 2.61, 2.61, 2.61, 2.63]}, "next_atom_beyond_those_A": 4.04, "Voronoi_volume_A3": 13.3}, "nearest_atom_to_that_site_now_A": 2.44, "P_to_that_A": 2.44, "over_the_lowest_form_eV": {"r²SCAN": 1.06}}, {"form": "C", "P": {"height_A": 0.1, "neighbours_A": {"Mo": [2.5, 2.57, 2.6, 2.71], "Si": [2.57, 2.64, 2.67, 2.72, 2.81, 3.02, 3.03, 3.21, 3.29]}, "next_atom_beyond_those_A": 3.98, "Voronoi_volume_A3": 14.9, "from_the_nearest_Si_site_A": 0.14, "Bader_charge_e": -0.75}, "emptiest_Si_site_before_it_was_emptied": {"height_A": 2.02, "neighbours_A": {"Si": [2.58, 2.59, 2.62, 2.63, 2.63, 3.2, 3.2, 3.2, 3.24], "Mo": [2.59, 2.61, 2.61, 2.61, 2.63]}, "next_atom_beyond_those_A": 4.04, "Voronoi_volume_A3": 13.3}, "nearest_atom_to_that_site_now_A": 2.45, "P_to_that_A": 2.49, "over_the_lowest_form_eV": {"r²SCAN": 1.06}}, {"form": "D", "P": {"height_A": 0.04, "neighbours_A": {"Mo": [2.49, 2.49, 2.63, 2.7], "Si": [2.58, 2.59, 2.63, 2.64, 2.78, 2.78, 3.13, 3.2, 3.2]}, "next_atom_beyond_those_A": 3.83, "Voronoi_volume_A3": 13.7, "from_the_nearest_Si_site_A": 0.12, "Bader_charge_e": -0.81}, "emptiest_Si_site_before_it_was_emptied": {"height_A": 2.02, "neighbours_A": {"Si": [2.57, 2.62, 2.62, 2.62, 2.63, 3.17, 3.19, 3.2, 3.2], "Mo": [2.59, 2.59, 2.62, 2.63, 2.63]}, "next_atom_beyond_those_A": 4.04, "Voronoi_volume_A3": 13.3}, "nearest_atom_to_that_site_now_A": 2.42, "P_to_that_A": 3.06, "over_the_lowest_form_eV": {"r²SCAN": 1.34}}, {"form": "E", "P": {"height_A": 1.23, "neighbours_A": {"Si": [2.3, 2.32], "Mo": [2.36, 2.38]}, "next_atom_beyond_those_A": 2.77, "Voronoi_volume_A3": 16.3, "from_the_nearest_Si_site_A": 1.4, "Bader_charge_e": -1.03}, "emptiest_Si_site_before_it_was_emptied": {"height_A": 2.02, "neighbours_A": {"Si": [2.58, 2.59, 2.62, 2.63, 2.63, 3.2, 3.2, 3.2, 3.24], "Mo": [2.59, 2.61, 2.61, 2.61, 2.63]}, "next_atom_beyond_those_A": 4.04, "Voronoi_volume_A3": 13.3}, "nearest_atom_to_that_site_now_A": 1.42, "P_to_that_A": 1.42, "over_the_lowest_form_eV": {"r²SCAN": 1.35}}, {"form": "F", "P": {"height_A": 4.1, "neighbours_A": {"Mo": [2.5, 2.58, 2.59, 2.66, 2.66], "Si": [2.61, 2.62, 2.63, 2.72, 3.05, 3.08, 3.28, 3.3]}, "next_atom_beyond_those_A": 4.03, "Voronoi_volume_A3": 14.7, "from_the_nearest_Si_site_A": 0.15, "Bader_charge_e": -0.72}, "emptiest_Si_site_before_it_was_emptied": {"height_A": 4.03, "neighbours_A": {"Mo": [2.59, 2.6, 2.6, 2.62, 2.62], "Si": [2.59, 2.63, 2.63, 2.63, 2.63, 3.19, 3.2, 3.2, 3.2]}, "next_atom_beyond_those_A": 4.11, "Voronoi_volume_A3": 13.4}, "nearest_atom_to_that_site_now_A": 2.47, "P_to_that_A": 2.49, "over_the_lowest_form_eV": {"r²SCAN": 1.55}}, {"form": "G", "P": {"height_A": 4.09, "neighbours_A": {"Mo": [2.53, 2.53, 2.59, 2.59, 2.65], "Si": [2.58, 2.6, 2.63, 2.68, 2.73, 3.2, 3.21, 3.27]}, "next_atom_beyond_those_A": 3.95, "Voronoi_volume_A3": 13.5, "from_the_nearest_Si_site_A": 0.1, "Bader_charge_e": -0.79}, "emptiest_Si_site_before_it_was_emptied": {"height_A": 4.06, "neighbours_A": {"Si": [2.57, 2.62, 2.62, 2.63, 2.63, 3.2, 3.2, 3.2, 3.2], "Mo": [2.6, 2.6, 2.61, 2.61, 2.63]}, "next_atom_beyond_those_A": 4.1, "Voronoi_volume_A3": 13.4}, "nearest_atom_to_that_site_now_A": 2.44, "P_to_that_A": 3.11, "over_the_lowest_form_eV": {"r²SCAN": 1.6}}, {"form": "H", "P": {"height_A": 3.98, "neighbours_A": {"Mo": [2.54, 2.57, 2.59, 2.64, 2.65], "Si": [2.62, 2.62, 2.64, 2.74, 3.05, 3.07, 3.28, 3.3]}, "next_atom_beyond_those_A": 4.05, "Voronoi_volume_A3": 14.8, "from_the_nearest_Si_site_A": 0.08, "Bader_charge_e": -0.72}, "emptiest_Si_site_before_it_was_emptied": {"height_A": 4.06, "neighbours_A": {"Si": [2.57, 2.62, 2.62, 2.63, 2.63, 3.2, 3.2, 3.2, 3.2], "Mo": [2.6, 2.6, 2.61, 2.61, 2.63]}, "next_atom_beyond_those_A": 4.1, "Voronoi_volume_A3": 13.4}, "nearest_atom_to_that_site_now_A": 2.43, "P_to_that_A": 2.56, "over_the_lowest_form_eV": {"r²SCAN": 1.64}}, {"form": "I", "P": {"height_A": 4.26, "neighbours_A": {"Si": [2.32, 2.32], "Mo": [2.37, 2.39]}, "next_atom_beyond_those_A": 2.76, "Voronoi_volume_A3": 16.2, "from_the_nearest_Si_site_A": 1.35, "Bader_charge_e": -0.97}, "emptiest_Si_site_before_it_was_emptied": {"height_A": 4.06, "neighbours_A": {"Si": [2.57, 2.62, 2.62, 2.63, 2.63, 3.2, 3.2, 3.2, 3.2], "Mo": [2.6, 2.6, 2.61, 2.61, 2.63]}, "next_atom_beyond_those_A": 4.1, "Voronoi_volume_A3": 13.4}, "nearest_atom_to_that_site_now_A": 1.48, "P_to_that_A": 1.48, "over_the_lowest_form_eV": {"r²SCAN": 2.15}}], "main_hops": [{"hop": 1, "between_forms": ["B", "E"], "atoms_that_move_A": [["P", 1.27]], "P_at_the_top": {"height_A": 0.73, "neighbours_A": {"Mo": [2.32, 2.39, 2.55], "Si": [2.36, 2.5]}, "next_atom_beyond_those_A": 3.0, "Voronoi_volume_A3": 16.0, "Bader_charge_e": -0.74}, "top_over_its_two_ends_eV": {"r²SCAN": [0.38, 0.09]}, "top_over_the_lowest_form_eV": {"r²SCAN": 1.44}}, {"hop": 2, "between_forms": ["B", "D"], "atoms_that_move_A": [["Si", 2.38]], "Si_at_the_top": {"height_A": 2.22, "neighbours_A": {"Mo": [2.36, 2.41], "Si": [2.38, 2.43]}, "next_atom_beyond_those_A": 2.77, "Voronoi_volume_A3": 16.1, "Bader_charge_e": 0.08}, "top_over_its_two_ends_eV": {"r²SCAN": [0.73, 0.45]}, "top_over_the_lowest_form_eV": {"r²SCAN": 1.79}}, {"hop": 3, "between_forms": ["C", "D"], "atoms_that_move_A": [["Si", 2.38]], "Si_at_the_top": {"height_A": 2.22, "neighbours_A": {"Mo": [2.36, 2.41], "Si": [2.38, 2.42]}, "next_atom_beyond_those_A": 2.78, "Voronoi_volume_A3": 16.2, "Bader_charge_e": 0.07}, "top_over_its_two_ends_eV": {"r²SCAN": [0.73, 0.46]}, "top_over_the_lowest_form_eV": {"r²SCAN": 1.8}}, {"hop": 4, "between_forms": ["one that isn't listed", "one that isn't listed"], "atoms_that_move_A": [["Si", 2.34]], "Si_at_the_top": {"height_A": 3.0, "neighbours_A": {"Mo": [2.39, 2.41, 2.98], "Si": [2.47, 2.51, 2.69, 2.75]}, "next_atom_beyond_those_A": 3.18, "Voronoi_volume_A3": 16.5, "Bader_charge_e": 0.03}, "top_over_the_lowest_form_eV": {"r²SCAN": 2.21}}, {"hop": 5, "between_forms": ["H", "I"], "atoms_that_move_A": [["P", 1.3]], "P_at_the_top": {"height_A": 4.16, "neighbours_A": {"Mo": [2.33, 2.4, 2.61], "Si": [2.36, 2.5, 2.85]}, "next_atom_beyond_those_A": 2.97, "Voronoi_volume_A3": 16.1, "Bader_charge_e": -0.71}, "top_over_its_two_ends_eV": {"r²SCAN": [0.58, 0.06]}, "top_over_the_lowest_form_eV": {"r²SCAN": 2.22}}, {"hop": 6, "between_forms": ["one that isn't listed", "one that isn't listed"], "atoms_that_move_A": [["Si", 2.37]], "Si_at_the_top": {"height_A": 3.04, "neighbours_A": {"Mo": [2.39, 2.4], "Si": [2.39, 2.45]}, "next_atom_beyond_those_A": 2.79, "Voronoi_volume_A3": 16.4, "Bader_charge_e": 0.05}, "top_over_the_lowest_form_eV": {"r²SCAN": 2.23}}, {"hop": 7, "between_forms": ["G", "F"], "atoms_that_move_A": [["Si", 2.4]], "Si_at_the_top": {"height_A": 4.16, "neighbours_A": {"Mo": [2.4, 2.4], "Si": [2.4, 2.4]}, "next_atom_beyond_those_A": 2.83, "Voronoi_volume_A3": 16.5, "Bader_charge_e": 0.05}, "top_over_its_two_ends_eV": {"r²SCAN": [0.66, 0.71]}, "top_over_the_lowest_form_eV": {"r²SCAN": 2.26}}], "lowest_route_along_[010]": {"hops_in_a_repeat": 8, "repeat_A": {"[010]": 3.2, "[-301]": 0.0}, "highest_hop": 3, "migration_barrier_eV": {"r²SCAN": 1.8, "PBEsol": 1.7, "RPBE": 1.63}}, "lowest_route_along_[-301]": {"hops_in_a_repeat": 21, "repeat_A": {"[010]": 1.6, "[-301]": 6.19}, "highest_hop": 7, "migration_barrier_eV": {"r²SCAN": 2.26, "PBEsol": 2.12, "RPBE": 2.05}}}], "result": {"in the perfect crystal": {"migration_barrier_eV": {"r²SCAN": 0.86, "PBEsol": 0.82, "RPBE": 0.77}}, "along [010]": {"migration_barrier_eV": {"r²SCAN": 1.8, "PBEsol": 1.7, "RPBE": 1.63}}, "along [-301]": {"migration_barrier_eV": {"r²SCAN": 2.26, "PBEsol": 2.12, "RPBE": 2.05}}, "segregation_energy_eV_negative_if_bound": {"r²SCAN": -1.46, "PBEsol": -1.39, "RPBE": -1.32}, "easiest_top_over_the_lowest_state_in_the_perfect_crystal_eV": {"r²SCAN": 0.34, "PBEsol": 0.32, "RPBE": 0.31}, "easiest_direction_less_the_perfect_crystal_eV": {"r²SCAN": 0.94, "PBEsol": 0.88, "RPBE": 0.86}, "agreement": "The methods agree on the sign. In r²SCAN, PBEsol and RPBE the migration barrier is higher along the boundary. They span 0.08 eV, or 9% of the largest.", "with_the_segregation_energy_counted": {"about": "That difference plus the segregation energy is the change in the activation energy of the flux that this defect carries, while it's dilute and in equilibrium with the perfect crystal. A strongly bound one soon fills its sites, and then gains less. Another defect may carry more.", "easiest_direction_less_the_perfect_crystal_eV": {"r²SCAN": -0.52, "PBEsol": -0.51, "RPBE": -0.46}, "agreement": "The methods agree on the sign. In r²SCAN, PBEsol and RPBE that flux has a lower activation energy along the boundary. They span 0.06 eV, or 12% of the largest."}, "log10_rates": {"about": "The common logarithm of (kT/h) exp(−E/kT), per second, with that migration barrier as E. The prefactor is assumed, and entropies and correlation are left out, so it may be off by a few powers of ten. It's for a defect that is already there.", "at_100_C": {"easiest direction": {"r²SCAN": -11.4, "PBEsol": -10.1, "RPBE": -9.1, "spread": 2.3}, "perfect crystal": {"r²SCAN": 1.3, "PBEsol": 1.8, "RPBE": 2.5, "spread": 1.2}}, "at_400_C": {"easiest direction": {"r²SCAN": -0.3, "PBEsol": 0.4, "RPBE": 0.9, "spread": 1.2}, "perfect crystal": {"r²SCAN": 6.7, "PBEsol": 7.0, "RPBE": 7.4, "spread": 0.7}}}}, "structures": {"of": "P in place of Si, with one Si vacancy, at the boundary, relaxed in r²SCAN", "cell_A": [[8.0044, 6.1925, 0.0], [-8.0044, 6.1925, 0.0], [0.0, 0.0, 24.2458]], "boundary_at_z_A": 12.12, "symbols": "Mo Mo Mo Mo Mo Si Si Si Si Si Si Si Si Si Si Mo Mo Mo Mo Mo Mo Mo Mo Mo Mo Mo Mo Mo Mo Mo Mo Mo Mo Mo Mo Mo Mo Mo Mo Mo Mo Mo Mo Mo Mo Mo Mo Mo Mo Mo Mo Mo Mo Mo Mo Mo Mo Mo Mo Mo Mo Mo Mo Mo Mo Mo Mo Mo Mo Mo Si Si Si Si Si Si Si Si Si Si Si Si Si Si Si Si Si Si Si Si Si Si Si Si Si Si Si Si Si Si Si Si Si Si Si Si Si Si Si Si Si Si Si Si Si Si Si Si Si Si Si Si Si Si Si Si Si Si Si Si Si Si Si Si Si Si Si Si Si Si Si Si Si Si Si Si Si Si Si Si Si Si Si Si Si Si Si Si Si Si Si Si Si Si Si Si Si Si Si Si Si Si Si Si Si Si Si Si P", "lowest_form_A": [[-2.4, 10.54, 0.0], [0.8, 10.54, 0.0], [2.4, 4.34, 0.0], [4.0, 10.54, 0.0], [7.2, 10.54, 0.0], [-2.4, 6.36, 0.0], [-4.0, 8.53, 0.0], [0.8, 6.36, 0.0], [-0.8, 8.53, 0.0], [2.4, 0.17, 0.0], [0.8, 2.33, 0.0], [4.0, 6.36, 0.0], [2.4, 8.53, 0.0], [7.2, 6.36, 0.0], [5.6, 8.53, 0.0], [-2.36, 8.06, 2.02], [-0.78, 11.78, 4.04], [-3.99, 9.29, 6.06], [-3.99, 6.84, 8.11], [-2.38, 10.52, 10.07], [-2.4, 8.02, 12.1], [-2.37, 10.55, 14.16], [-4.01, 6.83, 16.15], [-0.81, 9.3, 18.18], [-0.82, 11.78, 20.2], [-2.44, 8.06, 22.22], [0.84, 8.06, 2.02], [2.42, 11.78, 4.04], [-0.78, 9.3, 6.06], [-0.79, 6.81, 8.09], [0.81, 10.53, 10.12], [0.81, 8.06, 12.12], [0.8, 10.54, 14.13], [-0.81, 6.81, 16.16], [2.39, 9.3, 18.18], [2.38, 11.78, 20.2], [0.76, 8.06, 22.22], [2.44, 1.86, 2.02], [4.02, 5.58, 4.04], [0.81, 3.1, 6.06], [0.81, 0.62, 8.09], [2.39, 4.33, 10.07], [2.4, 1.83, 12.1], [2.35, 4.36, 14.16], [0.79, 0.62, 16.16], [3.99, 3.1, 18.18], [3.98, 5.58, 20.2], [2.36, 1.86, 22.22], [4.04, 8.06, 2.02], [5.62, 11.78, 4.04], [2.42, 9.3, 6.07], [2.42, 6.82, 8.09], [4.01, 10.54, 10.11], [4.0, 8.07, 12.12], [3.99, 10.54, 14.14], [2.39, 6.82, 16.16], [5.59, 9.3, 18.18], [5.58, 11.78, 20.2], [3.96, 8.06, 22.22], [7.24, 8.06, 2.02], [8.82, 11.78, 4.04], [5.62, 9.3, 6.07], [5.61, 6.82, 8.09], [7.22, 10.53, 10.12], [7.2, 8.06, 12.12], [7.18, 10.54, 14.12], [5.59, 6.82, 16.16], [8.79, 9.3, 18.18], [8.79, 11.78, 20.2], [7.17, 8.06, 22.22], [-0.78, 10.11, 2.02], [-2.38, 12.19, 2.02], [-3.99, 7.63, 4.04], [-2.38, 9.72, 4.06], [-2.38, 11.35, 6.06], [-2.39, 7.24, 6.09], [-2.38, 8.88, 8.08], [-0.81, 10.94, 8.12], [-2.39, 6.4, 10.12], [-2.43, 12.22, 12.12], [-0.84, 10.05, 12.13], [-4.01, 8.57, 14.05], [-2.42, 6.42, 14.13], [-0.83, 10.95, 16.13], [-2.42, 8.88, 16.15], [-2.42, 7.24, 18.16], [-2.42, 11.35, 18.18], [-2.42, 9.72, 20.18], [-4.02, 7.63, 20.21], [-2.42, 12.19, 22.22], [-0.82, 10.11, 22.22], [2.42, 10.11, 2.02], [0.82, 12.19, 2.02], [-0.78, 7.63, 4.04], [0.82, 9.72, 4.06], [0.81, 11.35, 6.06], [0.82, 7.24, 6.09], [0.82, 8.87, 8.08], [2.41, 10.96, 8.11], [0.8, 6.4, 10.12], [-0.79, 8.47, 10.1], [0.81, 12.25, 12.13], [2.4, 10.07, 12.13], [-0.82, 8.48, 14.14], [0.79, 6.4, 14.13], [2.39, 10.96, 16.14], [0.79, 8.87, 16.16], [0.79, 7.24, 18.16], [0.78, 11.35, 18.18], [0.78, 9.72, 20.18], [-0.82, 7.63, 20.21], [0.78, 12.19, 22.22], [2.38, 10.11, 22.22], [4.02, 3.92, 2.02], [2.42, 6.0, 2.02], [0.82, 1.44, 4.04], [2.42, 3.52, 4.06], [2.42, 5.16, 6.06], [2.42, 1.05, 6.09], [2.4, 2.69, 8.08], [4.01, 4.76, 8.1], [2.4, 0.21, 10.12], [0.8, 2.28, 10.1], [2.43, 6.03, 12.12], [0.8, 2.29, 14.13], [2.4, 0.23, 14.13], [3.99, 4.75, 16.13], [2.4, 2.68, 16.15], [2.39, 1.05, 18.16], [2.39, 5.16, 18.19], [2.38, 3.52, 20.18], [0.78, 1.44, 20.21], [2.38, 6.0, 22.22], [3.98, 3.92, 22.22], [5.62, 10.11, 2.02], [4.02, 12.19, 2.02], [2.42, 7.63, 4.04], [4.02, 9.72, 4.06], [4.02, 11.36, 6.07], [4.02, 7.24, 6.09], [4.01, 8.87, 8.08], [5.61, 10.96, 8.11], [4.01, 6.34, 10.15], [2.42, 8.47, 10.11], [4.0, 12.23, 12.13], [5.61, 10.07, 12.12], [2.4, 8.47, 14.14], [4.0, 6.35, 14.1], [5.6, 10.96, 16.14], [3.99, 8.87, 16.17], [3.99, 7.24, 18.16], [3.99, 11.35, 18.18], [3.98, 9.72, 20.18], [2.38, 7.63, 20.21], [3.98, 12.19, 22.22], [5.58, 10.11, 22.22], [8.82, 10.11, 2.02], [7.22, 12.19, 2.02], [5.62, 7.63, 4.04], [7.22, 9.72, 4.06], [7.22, 11.35, 6.06], [7.22, 7.24, 6.09], [7.21, 8.87, 8.08], [8.83, 10.94, 8.12], [7.21, 6.4, 10.12], [5.6, 8.47, 10.11], [7.19, 12.25, 12.12], [8.84, 10.05, 12.12], [5.59, 8.47, 14.14], [7.2, 6.4, 14.13], [8.81, 10.95, 16.13], [7.19, 8.87, 16.16], [7.19, 7.24, 18.16], [7.19, 11.35, 18.18], [7.19, 9.72, 20.18], [5.58, 7.63, 20.21], [7.18, 12.19, 22.22], [8.79, 10.11, 22.22], [-4.0, 8.6, 10.25]], "top_of_the_easiest_route_A": [[-2.4, 10.54, 0.0], [0.8, 10.54, 0.0], [2.4, 4.34, 0.0], [4.0, 10.54, 0.0], [7.2, 10.54, 0.0], [-2.4, 6.36, 0.0], [-4.0, 8.53, 0.0], [0.8, 6.36, 0.0], [-0.8, 8.53, 0.0], [2.4, 0.17, 0.0], [0.8, 2.33, 0.0], [4.0, 6.36, 0.0], [2.4, 8.53, 0.0], [7.2, 6.36, 0.0], [5.6, 8.53, 0.0], [-2.38, 8.06, 2.02], [-0.79, 11.78, 4.04], [-4.0, 9.3, 6.06], [-4.0, 6.82, 8.08], [-2.41, 10.56, 10.11], [-2.41, 8.08, 12.11], [-2.37, 10.53, 14.12], [-4.0, 6.82, 16.17], [-0.8, 9.29, 18.19], [-0.81, 11.78, 20.22], [-2.42, 8.06, 22.23], [0.82, 8.06, 2.02], [2.41, 11.78, 4.04], [-0.8, 9.3, 6.06], [-0.8, 6.82, 8.08], [0.8, 10.54, 10.1], [0.79, 8.08, 12.11], [0.78, 10.56, 14.15], [-0.81, 6.82, 16.16], [2.4, 9.3, 18.19], [2.4, 11.78, 20.21], [0.78, 8.06, 22.23], [2.42, 1.86, 2.02], [4.01, 5.58, 4.04], [0.8, 3.1, 6.06], [0.81, 0.62, 8.07], [2.4, 4.35, 10.09], [2.4, 1.86, 12.11], [2.35, 4.29, 14.14], [0.8, 0.62, 16.17], [3.99, 3.1, 18.18], [3.99, 5.58, 20.22], [2.38, 1.86, 22.23], [4.02, 8.06, 2.02], [5.61, 11.78, 4.04], [2.41, 9.3, 6.06], [2.4, 6.82, 8.07], [4.01, 10.54, 10.11], [3.99, 8.06, 12.05], [3.95, 10.56, 14.13], [2.4, 6.83, 16.16], [5.6, 9.3, 18.2], [5.6, 11.78, 20.21], [3.98, 8.06, 22.23], [7.22, 8.06, 2.02], [8.81, 11.78, 4.04], [5.61, 9.3, 6.06], [5.61, 6.81, 8.07], [7.2, 10.54, 10.11], [7.21, 8.02, 12.07], [7.24, 10.61, 14.11], [5.62, 6.79, 16.25], [8.79, 9.3, 18.18], [8.8, 11.78, 20.21], [7.19, 8.06, 22.23], [-0.79, 10.11, 2.02], [-2.39, 12.19, 2.02], [-4.0, 7.63, 4.03], [-2.39, 9.72, 4.06], [-2.4, 11.35, 6.05], [-2.4, 7.24, 6.08], [-2.4, 8.88, 8.08], [-0.8, 10.96, 8.1], [-2.4, 6.4, 10.12], [-4.0, 8.49, 10.11], [-0.78, 10.07, 12.12], [-4.01, 8.5, 14.15], [-2.41, 6.4, 14.13], [-0.81, 10.96, 16.15], [-2.42, 8.89, 16.17], [-2.4, 7.24, 18.16], [-2.42, 11.34, 18.2], [-2.41, 9.72, 20.19], [-4.01, 7.64, 20.21], [-2.41, 12.19, 22.22], [-0.81, 10.11, 22.22], [2.41, 10.11, 2.02], [0.81, 12.19, 2.02], [-0.8, 7.64, 4.03], [0.81, 9.72, 4.06], [0.81, 11.35, 6.05], [0.8, 7.24, 6.08], [0.8, 8.88, 8.07], [2.41, 10.96, 8.1], [0.81, 6.39, 10.13], [-0.81, 8.49, 10.1], [0.79, 12.23, 12.14], [2.38, 10.09, 12.11], [-0.84, 8.51, 14.15], [0.82, 6.38, 14.12], [2.39, 10.97, 16.15], [0.79, 8.88, 16.18], [0.81, 7.23, 18.15], [0.79, 11.35, 18.19], [0.79, 9.72, 20.19], [-0.8, 7.63, 20.21], [0.79, 12.19, 22.22], [2.39, 10.11, 22.22], [4.01, 3.92, 2.02], [2.41, 6.0, 2.02], [0.81, 1.44, 4.03], [2.41, 3.53, 4.06], [2.4, 5.16, 6.05], [2.41, 1.05, 6.08], [2.4, 2.68, 8.07], [4.01, 4.77, 8.09], [2.4, 0.21, 10.11], [0.79, 2.27, 10.12], [2.45, 6.04, 12.18], [3.97, 3.91, 12.15], [0.75, 2.31, 14.14], [2.4, 0.21, 14.14], [3.99, 4.8, 16.06], [2.39, 2.68, 16.16], [2.4, 1.05, 18.16], [2.4, 5.16, 18.18], [2.39, 3.53, 20.18], [0.8, 1.44, 20.22], [2.39, 6.0, 22.22], [3.99, 3.92, 22.22], [5.61, 10.11, 2.02], [4.01, 12.19, 2.02], [2.41, 7.63, 4.03], [4.01, 9.72, 4.06], [4.01, 11.35, 6.05], [4.01, 7.24, 6.07], [4.0, 8.87, 8.07], [5.61, 10.96, 8.1], [3.98, 6.41, 10.09], [2.39, 8.48, 10.1], [4.0, 12.24, 12.13], [5.61, 9.97, 12.22], [2.28, 8.5, 14.12], [5.62, 10.93, 16.1], [4.04, 8.94, 16.23], [3.99, 7.23, 18.18], [4.01, 11.36, 18.19], [4.0, 9.72, 20.19], [2.39, 7.63, 20.21], [3.99, 12.19, 22.22], [5.6, 10.11, 22.22], [8.81, 10.11, 2.02], [7.21, 12.19, 2.02], [5.61, 7.64, 4.03], [7.21, 9.72, 4.06], [7.21, 11.35, 6.05], [7.21, 7.24, 6.08], [7.21, 8.87, 8.07], [8.8, 10.96, 8.1], [7.21, 6.41, 10.1], [5.61, 8.48, 10.09], [7.2, 12.26, 12.13], [8.82, 10.07, 12.12], [4.41, 7.46, 14.34], [7.14, 6.5, 14.18], [8.81, 10.96, 16.14], [7.15, 8.85, 16.11], [7.22, 7.25, 18.18], [7.2, 11.35, 18.18], [7.2, 9.72, 20.19], [5.6, 7.63, 20.22], [7.2, 12.19, 22.22], [8.8, 10.11, 22.22], [-2.44, 12.3, 12.18]]}, "run_times": ["search for forms and paths on the learned potential PET-MAD (179 atoms): 2,224 s on 16 vCPUs (AMD EPYC).", "r²SCAN relaxations of forms, paths and saddles in the DFT code, 21 runs (179 atoms): 15 to 164 s each on one H100.", "force constants on the learned potential PET-MAD, from which DFT's optimiser starts, 15 runs (179 atoms): 44 to 315 s each on 8 vCPUs (AMD EPYC, Intel Xeon).", "search for forms and paths on the learned potential PET-MAD, 20 runs (80 to 179 atoms): 3 to 332 s each on 8 vCPUs (AMD EPYC, Intel Xeon).", "r²SCAN single point, with a search for lower electronic states, in the DFT code, 18 runs (179 to 432 atoms): 31 to 69 s each on one H100.", "PBEsol stresses of the perfect crystal, for its lattice, in the DFT code (3 atoms): 20 s on 16 vCPUs (AMD EPYC).", "PBEsol single point, with a search for lower electronic states, in the DFT code, 7 runs (179 to 432 atoms): 17 to 35 s each on one H100.", "RPBE stresses of the perfect crystal, for its lattice, in the DFT code (3 atoms): 19 s on 16 vCPUs (AMD EPYC).", "RPBE single point, with a search for lower electronic states, in the DFT code, 7 runs (179 to 432 atoms): 18 to 32 s each on one H100.", "r²SCAN single point, with a search for lower electronic states, in the DFT code (180 atoms): 566 s on 16 vCPUs (AMD EPYC).", "PBEsol single point, with a search for lower electronic states, in the DFT code (180 atoms): 156 s on 16 vCPUs (AMD EPYC).", "RPBE single point, with a search for lower electronic states, in the DFT code (180 atoms): 185 s on 16 vCPUs (AMD EPYC).", "r²SCAN relaxations of forms, paths and saddles in the DFT code, 7 runs (80 atoms): 74 to 506 s each on 8 vCPUs (AMD EPYC, AMD EPYC 9755).", "r²SCAN single point, with a search for lower electronic states, in the DFT code, 11 runs (80 to 81 atoms): 231 to 440 s each on 8 vCPUs (AMD EPYC, AMD EPYC 9755).", "PBEsol single point, with a search for lower electronic states, in the DFT code, 5 runs (80 to 81 atoms): 78 to 230 s each on 8 vCPUs (AMD EPYC, AMD EPYC 9755).", "RPBE single point, with a search for lower electronic states, in the DFT code, 5 runs (80 to 81 atoms): 99 to 149 s each on 8 vCPUs (AMD EPYC, AMD EPYC 9755, Intel Xeon).", "r²SCAN relaxation (80 atoms): 79 s on 8 vCPUs (AMD EPYC 9755).", "rev-vdW-DF2 stresses of the perfect crystal, for its lattice, in the DFT code (3 atoms): 36 s on 16 vCPUs (Intel Xeon).", "rev-vdW-DF2 single point, with a search for lower electronic states, in the DFT code, 2 runs (80 to 81 atoms): 112 to 173 s each on 8 vCPUs (AMD EPYC, AMD EPYC 9755).", "r²SCAN relaxation (431 atoms): 16 s on one H100.", "rev-vdW-DF2 single point, with a search for lower electronic states, in the DFT code, 2 runs (431 to 432 atoms): 25 to 34 s each on one H100."]}